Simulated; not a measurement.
{"property": "how strain changes a point defect's energies", "host": "wurtzite GaN", "formula": "GaN", "defect": "O on a site of N paired with Sc on a site of Ga", "symbol": "O_N–Sc_Ga", "method": "Plane-wave PAW DFT, in a supercell of 156 sites with one k-point away from Γ, Gaussian smearing of 0.01 eV and no symmetry, at 0 K and without vibrations, dispersion or spin–orbit coupling. Each charge starts from its own lowest site, structure and spin, which a search of many sites, rebonded shapes and random moves had found in r²SCAN and HSE06, without strain and with an older build. HSE06 relaxed the atoms to 0.005 eV/Å without strain, and to 0.01 at each strain of the series. DD-r²SCAN and r²SCAN each moved the atoms again, without strain. Each method has its own lattice and elastic constants, and its cutoff's middle is 510 eV in HSE06, 570 eV in DD-r²SCAN and 570 eV in r²SCAN. DD-r²SCAN is a dielectric-dependent global hybrid on r²SCAN, whose 18.4% of exact exchange is the inverse of r²SCAN's optical permittivity. G₀W₀ gives only the slope of the host's gap, on r²SCAN's orbitals and lattice and among 6×6×2 k-points, and warned that its gap or screening isn't converged. Each relaxed cell was searched for lower electronic states. A strained one starts from the unstrained structure and magnetic order, so another form may come lower under strain. Dipoles come from the stress less the perfect supercell's, averaged over the defect's own symmetry. Charged formation energies have Kumagai and Oba's correction, with r²SCAN's static permittivity and its slope in the strain. Their dipoles take the band edge's own slope, in place of the program's estimated offset.", "known_error": "Against measurements, and as a share of their mean size, HSE06 missed the volumes of 12 dopants in Si, Ge, GaAs and diamond by 20% on average, the pressure shifts of 16 levels in Si, Ge, GaAs and InP by 19%, and the traceless dipoles of 6 defects in Si and diamond by 26%, with every clear sign right. Most of those levels' shifts are largely the band's own. No other host was checked, and so no oxide or nitride.", "definitions": "Strain and stress are positive in tension. The conventional cell's a lies along x and its b in the plane of x and y, and tensors are listed as xx, yy, zz, yz, xz and xy. The elastic dipole is minus the formation energy's slope in the strain, with the atoms' chemical potentials fixed. The relaxation volume is that energy's slope in the pressure, where 1 Å³ is 6.24 meV/GPa. It's the crystal's change of volume at a fixed number of sites. An atom's listed neighbours are only its nearest, and may leave out bonds that are over about a tenth longer. A charged defect's values depend on where its electrons go, and have the Fermi level tied to the valence band's top unless they name the conduction band. Where a strain splits either edge, dipoles and slopes take its mean, while the series takes the highest valence state and the lowest conduction one. Under biaxial strain the crystal is a film on the named plane with a free face, and under uniaxial stress a bar along the named direction with free sides, both by linear elasticity. Slopes are for the printed orientation under each equivalent plane or direction. The series takes at each sign the one that lowers the energy most, as if the defect could turn. The values hold only for the printed form and its copies under the host's symmetry. Any form on an unlike site or along an unlike bond (basal instead of along c, or the reverse) wasn't strained, though it can lie close in energy and have slopes of the other sign.", "notes": [], "host_crystal": {"space_group": "P6_3mc", "a_b_c_Å": {"HSE06": [3.185, 3.185, 5.178], "DD-r²SCAN": [3.171, 3.171, 5.157], "r²SCAN": [3.184, 3.184, 5.184]}, "volume_per_atom_Å3": {"HSE06": 11.37, "DD-r²SCAN": 11.23, "r²SCAN": 11.38}, "bulk_modulus_GPa": {"HSE06": 199, "DD-r²SCAN": 209, "r²SCAN": 196}, "elastic_constants_in_HSE06_GPa": {"C11": 368, "C12": 134, "C13": 96, "C33": 402, "C44": 101, "C66": 117}, "band_gap_eV": {"HSE06": 3.22, "DD-r²SCAN": 3.81, "r²SCAN": 2.37}, "gap_under_pressure_meV_per_GPa": {"HSE06": 38.6, "DD-r²SCAN": 37.6, "r²SCAN": 35.7, "G₀W₀": 46.2}, "dipole_to_add_per_unit_charge_for_the_conduction_band_in_HSE06_eV": [5.9, 5.9, 11.2, 0.0, 0.0, 0.0]}, "states": [{"charge": 1, "net_spin_μB": 0, "structure_in_HSE06": {"point_group_within_0.1_Å": "m", "in_words": "One O has 3 Ga at 2.01 to 2.03 Å and 1 Sc at 2.07 Å, and lies 0.16 Å from a site of N, which in the perfect crystal has 4 neighbours at a mean 1.95 Å. One Sc has 3 N at 2.03 to 2.05 Å and 1 O at 2.07 Å, and lies on a site of Ga, which in the perfect crystal has 4 neighbours at a mean 1.95 Å.", "nearest_atoms_Å": ["Sc 0.85 0.49 0.32", "O -0.85 -0.49 -0.31", "Ga -0.75 -2.37 0.40", "Ga -2.43 0.54 0.40", "N 2.55 -0.46 -0.28", "N 0.87 2.44 -0.28", "Ga -0.75 -0.43 -2.34", "N 0.87 0.50 2.37"]}, "Bader_charges_and_volumes_in_HSE06": "O -1.39 e and 13.1 Å³; Sc +1.97 e and 9.4 Å³; the perfect host's Ga +1.69 e and 9.1 Å³; the perfect host's N -1.69 e and 13.7 Å³", "elastic_dipole_eV": {"HSE06": [9.7, 8.9, 2.7, 0.3, 0.6, 0.7], "DD-r²SCAN": [10.3, 9.4, 2.8, 0.4, 0.7, 0.8], "r²SCAN": [10.0, 9.2, 2.8, 0.4, 0.6, 0.7]}, "relaxation_volume_Å3": {"HSE06": 5.7, "DD-r²SCAN": 5.7, "r²SCAN": 6.0}, "relaxation_volume_with_the_Fermi_level_at_the_conduction_band_Å3": {"HSE06": 11.9, "DD-r²SCAN": 11.8, "r²SCAN": 11.7}, "slopes_of_the_formation_energy": {"meV_per_%_of_biaxial_strain": {"(0 0 1)": {"HSE06": -174, "DD-r²SCAN": -184, "r²SCAN": -179}}, "meV_per_%_of_strain_under_uniaxial_stress": {"[1 0 0], [1 1 0]": {"HSE06": -64, "DD-r²SCAN": -68, "r²SCAN": -66}, "[0 1 0]": {"HSE06": -49, "DD-r²SCAN": -50, "r²SCAN": -49}}}}], "agreement_of_the_methods": "Each of the defect's volumes and slopes has 3 methods. Of the 5 that aren't close to zero, they agree on every sign, and their range is a median 4% of the largest size.", "series_in_HSE06": {"hydrostatic_pressure": {"volume_change_%": [-1.5, 0.0, 1.5], "pressure_GPa": [3.09, 0.0, -2.88], "band_gap_eV": [3.341, 3.225, 3.11], "charge_+1": {"change_in_formation_energy_meV": [107, 0, -105], "the_same_at_the_conduction_band_meV": [223, 0, -220], "mean_distance_from_O_to_its_3_nearest_Ga_Å": [2.005, 2.018, 2.031], "mean_distance_from_Sc_to_its_3_nearest_N_Å": [2.031, 2.04, 2.049]}}, "biaxial_strain_on_(0 0 1)": {"strain_%": [-2.0, -1.0, 0.0, 1.0, 2.0], "stress_GPa": [-9.77, -4.71, 0.0, 4.37, 8.4], "volume_change_per_unit_strain": 1.52, "band_gap_eV": [3.321, 3.282, 3.225, 3.094, 2.944], "rise_of_the_valence_top_beyond_its_mean_slope_meV": [15, 4, 0, 62, 137], "charge_+1": {"change_in_formation_energy_meV": [344, 173, 0, -115, -223], "the_same_at_the_conduction_band_meV": [441, 230, 0, -246, -504], "mean_distance_from_O_to_its_3_nearest_Ga_Å": [1.998, 2.008, 2.018, 2.029, 2.039], "mean_distance_from_Sc_to_its_3_nearest_N_Å": [2.021, 2.031, 2.04, 2.05, 2.06]}}, "uniaxial_stress_along_[1 0 0]_unless_another_is_named": {"strain_%": [-1.0, 0.0, 1.0], "stress_GPa": [-3.15, 0.0, 3.02], "volume_change_per_unit_strain": 0.52, "band_gap_eV": [3.206, 3.225, 3.166], "rise_of_the_valence_top_beyond_its_mean_slope_meV": [39, 0, 36], "charge_+1": {"direction": ["[0 1 0]", null, "[1 0 0]"], "change_in_formation_energy_meV": [84, 0, -32], "the_same_at_the_conduction_band_meV": [65, 0, -90], "mean_distance_from_O_to_its_3_nearest_Ga_Å": [2.011, 2.018, 2.02], "mean_distance_from_Sc_to_its_3_nearest_N_Å": [2.036, 2.04, 2.043]}}}, "run_times": ["HSE06 relaxation and search for lower states of the perfect supercell, in the DFT code (156 atoms): 30 s on one H200.", "HSE06 relaxation and search for lower states, in the DFT code (156 atoms): 43 s on one H100.", "HSE06 relaxations and searches for lower states under strain of the perfect supercell, in the DFT code, 4 runs (156 atoms): 46 to 88 s each on one H200.", "HSE06 relaxations and searches for lower states under strain, in the DFT code (156 atoms): 182 s on one H100.", "DD-r²SCAN relaxation and search for lower states of the perfect supercell, in the DFT code (156 atoms): 40 s on one H200.", "DD-r²SCAN relaxation and search for lower states, in the DFT code (156 atoms): 40 s on one H100.", "r²SCAN relaxation and search for lower states of the perfect supercell, in the DFT code (156 atoms): 181 s on 8 vCPUs (AMD EPYC).", "r²SCAN relaxation and search for lower states, in the DFT code (156 atoms): 365 s on 8 vCPUs (AMD EPYC 9755)."]}